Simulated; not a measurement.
{"reaction": "SiH(CH3)3 + HI → SiI(CH3)3 + H2", "what": "Protolysis in the gas: the I of HI takes the place of H on Si, and that leaves with its H.", "about": "One reaction of two uncharged molecules in the gas. The first is a precursor for atomic layer or chemical vapour deposition, a fragment of one or the product of its earlier exchanges, and the other a co-reactant, etchant, by-product or radical that it may meet. Such reactions run where doses overlap, and are only analogues of those on a surface. The reaction was listed by rule, so the same pair may react faster in another way, and its molecules may never have been made. Each is taken as a monomer, though some, such as BH3 and many of Al's, dimerise. Formulas show which atoms are joined, and no multiple bonds.", "method": {"program": "PySCF 2.15.1, in Gaussian basis sets with density fitting. Elements beyond Kr have scalar-relativistic core potentials, and lighter ones no relativity.", "search": "The learned potential OrbMol-v2 searched each molecule's shapes, conformers and spins. It sought the path from random guesses with the bonds half made, and by drawing the free molecules together, and followed each saddle down on both sides. Isomers of one complex are taken to interconvert freely.", "structures": "The lowest few forms of each molecule and the lowest path's saddles were relaxed in ωB97X-D3(BJ), in def2-TZVP with def2-SVP on C and H. So were that path's intermediates, and the reactants' complex and the deepest one where the potential binds them by over 34 kJ/mol, in one whole spin. That functional also gave the harmonic vibrations (by finite differences), the dipoles, the Mayer bond orders and the Hirshfeld charges, whose free atoms are spherical, spin-restricted Hartree–Fock ones.", "energies": "Single points on those structures in def2-TZVPD, with no counterpoise correction. ωB97M-V is the main method, and each molecule has the spin that is lowest in it. Open shells are unrestricted, and so is a singlet saddle, pair's complex or molecule with a partly filled d shell, where ωB97X-D3(BJ) finds that lower. Those states were tested for stability only in that functional, from which the others start. The d⁰ molecules of Cr, Ru and Os were tested too, unless a doubt says otherwise, but are taken as open shells only where all four functionals prefer that by 8 kJ/mol or more, since exact exchange favours it. Other singlet molecules are restricted and untested. r²SCAN has no exact exchange, and usually puts barriers too low. Spin–orbit coupling is left out, but for the levels of free O, OH and halogen atoms, which are from separate first-order PBE0 runs in our DFT code.", "CCSD(T)": "On restricted Hartree–Fock orbitals with a frozen core, in def2-TZVPP, plus MP2's change on going to def2-QZVPP. It isn't extrapolated to a complete basis. Transition metals' outer s and p shells, and the d shells of Ga to Br and In to I, are correlated in these valence bases with no counterpoise correction, which overbinds their saddles and complexes (by up to 26 kJ/mol, or 39%, in a few tests in MP2).", "thermal_terms": "Ideal gases at 1 bar, of rigid rotors with unscaled harmonic vibrations, each in one conformer. The entropy of modes under about 100 cm⁻¹ is damped by Grimme's formula. All the methods share these terms.", "rates": "Transition-state theory from the free reactants over each saddle, with Eckart's tunnelling. That is in series with their meeting, as hard spheres 5 Å across, and with the products' parting, by detailed balance with such a meeting (or for a single product, with its falling apart at kT/h). They're forward rates, in the limit of high pressure, with any complex in a steady state. An error of 10 kJ/mol changes one eightfold at 300 °C. The shared entropies' error can be tenfold too, and isn't in the spread."}, "known_errors": ["Against measurements on small molecules, ωB97M-V missed three of our five marks. Its reaction enthalpies are off by 7 kJ/mol on average (8%) in 27 cases with no transition metal, which passed, and by 20 (24%) in 14 with one, which missed. Its 16 rates of abstraction are off threefold on average, which passed. Its 12 other rates are off twentyfold, and their changes between like cases by 106%, which missed. The worst are its only two of transition metals: Ti(NMe2)4 with NH3 is ten million times too slow, for no known reason, and Fe(CO)4 with H2, which changes spin, 20,000 times too fast. Its 20 activation energies are off by 7 kJ/mol (42%), which missed. In that order CCSD(T), which lacks that Ti case, is off by 6%, 16%, elevenfold, eightfold and 21%. Four more cases have no calculated rate. Nearly all the rates are of silanes and germanes, and none is of Mo, W, Ru, Rh or Ir, nor of an exchange between centres, a silylation, an addition to an oxo or a transfer of O.", "In 47 random cases with a rate, most of them small, a separate search from other random starts gave one over ten times higher in 1 (2%), by 300,000 times, and over ten times lower in 2.", "DFT refines only the potential's lowest saddle for a stage, unless that fails. "], "molecules": {"SiH(CH3)3": {"spin": "singlet", "reacting_bonds": ["Si–H 1.49 Å, order 0.94"], "charges_e": ["Si +0.36"], "dipole_D": 0.64, "symmetry_number": 3}, "HI": {"spin": "singlet", "reacting_bonds": ["H–I 1.61 Å, order 0.99"], "dipole_D": 0.51, "symmetry_number": 1}, "SiI(CH3)3": {"spin": "singlet", "reacting_bonds": ["Si–I 2.45 Å, order 1.06"], "charges_e": ["Si +0.35"], "dipole_D": 2.63, "symmetry_number": 3}, "H2": {"spin": "singlet", "reacting_bonds": ["H–H 0.76 Å, order 1.00"], "dipole_D": 0.0, "symmetry_number": 2}}, "reaction_enthalpy_at_298_K_kJ_mol": {"ωB97M-V": -86.0, "PW6B95-D3(BJ)": -88.0, "PBE0-D3(BJ)": -89.6, "r²SCAN-D4": -90.6, "CCSD(T)": -87.5, "range": "4.6 kJ/mol, 5% of their mean size", "signs": "agree"}, "of_which_zero_point_kJ_mol": -6.0, "reaction_entropy_at_298_K_J_mol_K": -26.6, "ωB97M-V_reaction_free_energy_at_1_bar_kJ_mol": {"100 °C": -76.1, "200 °C": -73.8, "300 °C": -71.7, "400 °C": -69.9}, "paths": [{"whole_spin": "singlet", "tries": 128, "path": "The lowest found. A lower one may exist.", "stages": [{"saddle_between": "the reactants' complex and the products' complex, by descents on the potential, whose saddle is like this one", "imaginary_mode_cm-1": "474i", "enthalpy_over_the_free_reactants_at_298_K_kJ_mol": {"ωB97M-V": 118.7, "PW6B95-D3(BJ)": 111.2, "PBE0-D3(BJ)": 102.6, "r²SCAN-D4": 103.5, "CCSD(T)": 126.4, "range": "23.8 kJ/mol, 21% of their mean size", "signs": "agree"}, "of_which_zero_point_kJ_mol": 6.6, "entropy_at_298_K_J_mol_K": -139.8, "parting": ["Si–H 1.81 Å, order 0.30", "H–I 2.22 Å, order 0.18"], "forming": ["Si–I 3.05 Å, order 0.45", "H–H 0.84 Å, order 0.57"], "other_bonds_between_the_two": ["Si–H 1.87 Å, order 0.22"], "charge_on_the_first_reactants_atoms_e": 0.34, "structure_Å": "C 0.00 0.00 0.00; H -0.72 -0.63 -0.55; H -0.54 0.48 0.83; H 0.77 -0.67 0.42; Si 0.71 1.25 -1.21; H 1.59 1.70 0.31; C -0.65 2.42 -1.66; H -0.46 2.87 -2.64; H -1.61 1.87 -1.66; H -0.70 3.23 -0.92; C 1.75 0.31 -2.42; H 2.76 0.19 -2.03; H 1.83 0.86 -3.37; H 1.31 -0.68 -2.58; I 2.55 3.58 -1.89; H 1.92 2.27 -0.21"}]}], "rates": {"°C": [100, 200, 300, 400], "log10_rate_constant_cm3_per_molecule_and_s": {"ωB97M-V": [-30.3, -26.6, -24.2, -22.4], "PW6B95-D3(BJ)": [-29.2, -25.8, -23.5, -21.8], "PBE0-D3(BJ)": [-28.0, -24.8, -22.7, -21.2], "r²SCAN-D4": [-28.1, -24.9, -22.8, -21.2], "CCSD(T)": [-31.4, -27.4, -24.9, -23.0], "range": [3.4, 2.6, 2.2, 1.8]}, "ωB97M-V_log10_chance_per_collision": [-20.8, -17.2, -14.8, -13.1], "ωB97M-V_limited_at_300_°C_by": "a saddle", "ωB97M-V_tunnelling_factor_at_the_highest_saddle": [1.2, 1.1, 1.1, 1.0]}, "run_times": ["search over shapes, conformers and spins, with the learned potential OrbMol-v2, 4 runs (2 to 14 atoms): 7 to 27 s each on 4 vCPUs (AMD EPYC, Intel Xeon).", "ωB97X-D3(BJ) relaxations and vibrations, and single points in four functionals, in PySCF, 3 runs (2 to 14 atoms): 8 to 213 s each on 4 vCPUs (AMD EPYC).", "ωB97X-D3(BJ) relaxations and vibrations, and single points in four functionals, in PySCF (14 atoms): 281 s on 8 vCPUs (AMD EPYC).", "search for a reaction's path, with the learned potential OrbMol-v2, 2 runs (16 atoms): 366 to 506 s each on 16 vCPUs (AMD EPYC).", "ωB97X-D3(BJ) saddle search and vibrations, and single points in four functionals, in PySCF (16 atoms): 516 s on 8 vCPUs (Intel Xeon).", "CCSD(T) in a triple-zeta basis, and MP2 in that and a quadruple-zeta one, in PySCF, 2 runs (14 to 16 atoms): 568 to 830 s each on 16 vCPUs (AMD EPYC).", "CCSD(T) in a triple-zeta basis, and MP2 in that and a quadruple-zeta one, in PySCF (14 atoms): 525 s on 8 vCPUs (Intel Xeon).", "CCSD(T) in a triple-zeta basis, and MP2 in that and a quadruple-zeta one, in PySCF, 2 runs (2 atoms): 4 to 5 s each on 4 vCPUs (AMD EPYC)."]}